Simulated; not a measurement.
{"material": "amorphous Si₇₈Sr₂₂ oxide", "family": "silicate, aluminate and oxynitride glasses", "design": {"Al": 0, "Mg": 0, "Sr": 22, "La": 0, "Y": 0, "Sc": 0, "Ta": 0, "Ti": 0, "nitrogen": 0}, "nominal_atomic_percent": {"Si": 28.06, "Sr": 7.91, "O": 64.03}, "method": "One small cell of this glass, which a learned potential quenched from the melt. r²SCAN in the DFT code relaxed the atoms without spin, in a cell whose volume the potential had set, and HSE06 was run on the result. A gap lies between a cell's highest filled and lowest empty levels at Γ, so tail and defect states count. The formation energy is from the elements' crystals and O₂ and N₂ molecules, with no correction. The quench is many orders of magnitude faster than any real melt's, and the glass has no hydrogen or pores, so a deposited film may be denser or lighter. This composition may crystallise or unmix when it is really melted.", "check_against_measurements": "None of these values has been checked against measurements.", "atoms_in_the_cell": {"O": 52, "Si": 23, "Sr": 6}, "shows_crystalline_order": false, "formation_energy_ev_per_atom": -2.986, "r2scan_gap_ev": 4.709, "hse06_gap_ev": 5.783, "relaxation": {"converged": true, "steps": 8, "energy_change_ev": -0.174, "largest_force_left_ev_per_angstrom": 0.049}, "structure_from_the_learned_potential": {"cubic_cell_side_angstrom": 10.716, "positions_angstrom": {"O": [[1.058, 0.186, 2.626], [3.071, 3.914, 3.405], [10.171, 1.531, 5.502], [6.713, 10.247, 7.267], [5.783, 9.491, 9.705], [6.481, 1.312, 9.085], [0.965, 4.522, 1.724], [7.018, 3.466, 2.587], [7.023, 7.958, 6.106], [2.784, 7.336, 5.246], [3.103, 2.902, 5.811], [5.597, 1.142, 3.329], [9.187, 1.978, 7.881], [8.378, 10.186, 5.27], [2.481, 5.39, 7.199], [5.755, 9.721, 4.779], [3.804, 6.681, 2.833], [2.245, 0.455, 10.091], [3.598, 7.538, 0.201], [8.155, 8.578, 0.837], [9.975, 8.086, 9.856], [0.29, 5.612, 5.862], [8.503, 6.177, 5.213], [0.601, 3.481, 7.302], [9.098, 3.829, 5.987], [5.672, 6.359, 1.112], [0.282, 6.019, 8.467], [1.161, 6.516, 3.323], [9.651, 6.51, 1.857], [4.894, 1.121, 5.982], [7.626, 1.918, 4.756], [0.982, 8.684, 8.072], [8.338, 10.139, 9.357], [3.321, 0.148, 4.161], [7.469, 7.775, 3.083], [4.297, 7.219, 7.501], [5.927, 3.836, 9.416], [4.518, 1.805, 0.005], [4.318, 2.424, 8.097], [2.41, 2.407, 1.31], [9.292, 7.638, 7.339], [5.481, 3.396, 4.64], [2.558, 0.575, 7.254], [3.408, 4.878, 0.954], [9.985, 4.675, 3.644], [9.954, 8.912, 2.751], [4.293, 5.321, 5.435], [2.384, 8.758, 3.05], [10.023, 10.399, 0.627], [9.299, 0.702, 3.095], [3.513, 10.702, 1.602], [7.369, 5.717, 7.56]], "Si": [[2.532, 10.327, 2.86], [10.557, 7.619, 8.385], [10.276, 10.423, 2.26], [4.055, 6.37, 1.192], [5.276, 2.394, 9.443], [8.038, 6.846, 6.668], [2.517, 7.294, 3.659], [6.501, 2.484, 3.666], [9.999, 2.661, 6.714], [3.102, 1.172, 0.494], [2.473, 3.907, 1.861], [8.793, 7.875, 2.232], [0.916, 5.101, 7.277], [6.995, 9.531, 5.85], [3.492, 6.404, 6.405], [8.902, 0.888, 4.66], [9.673, 5.087, 5.15], [3.907, 3.86, 4.805], [0.082, 5.584, 2.562], [3.588, 1.692, 6.834], [6.775, 10.433, 8.878], [4.864, 0.351, 4.571], [9.134, 9.302, 10.484]], "Sr": [[6.962, 3.206, 7.157], [5.76, 6.206, 9.28], [5.682, 8.945, 1.439], [0.477, 0.392, 8.484], [6.434, 5.687, 3.384], [3.317, 9.104, 8.855]]}}, "structure_relaxed_by_dft": {"cubic_cell_side_angstrom": 10.716, "positions_angstrom": {"O": [[1.04, 0.2, 2.638], [3.155, 3.915, 3.383], [10.193, 1.517, 5.477], [6.745, 10.212, 7.293], [5.742, 9.509, 9.703], [6.428, 1.327, 9.02], [1.003, 4.524, 1.734], [7.011, 3.415, 2.609], [7.028, 7.949, 6.092], [2.791, 7.406, 5.209], [3.099, 2.977, 5.832], [5.526, 1.179, 3.434], [9.315, 1.979, 7.89], [8.391, 10.179, 5.279], [2.486, 5.486, 7.184], [5.755, 9.749, 4.834], [3.788, 6.69, 2.798], [2.275, 0.437, 10.104], [3.629, 7.508, 0.141], [8.196, 8.52, 0.807], [10.045, 8.211, 9.782], [0.28, 5.66, 5.867], [8.485, 6.137, 5.214], [0.668, 3.508, 7.266], [9.164, 3.809, 5.999], [5.685, 6.37, 1.105], [0.268, 6.013, 8.462], [1.15, 6.518, 3.339], [9.672, 6.478, 1.849], [4.765, 1.071, 6.075], [7.628, 1.901, 4.793], [1.046, 8.611, 7.966], [8.299, 10.181, 9.412], [3.287, 0.054, 4.21], [7.488, 7.731, 3.045], [4.336, 7.259, 7.438], [5.861, 3.815, 9.376], [4.554, 1.769, 0.046], [4.134, 2.356, 8.193], [2.416, 2.409, 1.301], [9.29, 7.642, 7.333], [5.513, 3.411, 4.72], [2.307, 0.707, 7.162], [3.448, 4.873, 0.939], [9.998, 4.665, 3.64], [9.954, 8.896, 2.739], [4.283, 5.381, 5.382], [2.347, 8.742, 2.941], [10.009, 10.415, 0.646], [9.268, 0.683, 3.099], [3.504, 10.715, 1.636], [7.38, 5.735, 7.581]], "Si": [[2.518, 10.318, 2.868], [10.587, 7.619, 8.335], [10.263, 10.417, 2.277], [4.072, 6.372, 1.17], [5.205, 2.377, 9.424], [8.047, 6.838, 6.659], [2.514, 7.31, 3.625], [6.488, 2.479, 3.727], [10.094, 2.643, 6.698], [3.119, 1.165, 0.502], [2.518, 3.912, 1.857], [8.815, 7.841, 2.217], [0.935, 5.133, 7.261], [7.01, 9.526, 5.863], [3.501, 6.468, 6.359], [8.905, 0.887, 4.673], [9.688, 5.079, 5.148], [3.941, 3.887, 4.818], [0.104, 5.568, 2.568], [3.454, 1.727, 6.859], [6.749, 10.447, 8.891], [4.815, 0.34, 4.647], [9.135, 9.324, 10.485]], "Sr": [[7.14, 3.226, 7.338], [5.697, 6.182, 9.251], [5.711, 8.927, 1.383], [0.457, 0.327, 8.549], [6.437, 5.636, 3.33], [3.297, 9.042, 8.869]]}}, "run_times": ["a learned potential's quench at 7 K/ps in LAMMPS, 4 melts to a run, 4 runs (398 to 400 atoms): 2,778 to 3,917 s each on 4 vCPUs (AMD EPYC).", "a learned potential's quench of 6 small cells in LAMMPS (78 atoms): 212 s on 4 vCPUs (AMD EPYC).", "r²SCAN relaxation, 6 runs (78 to 81 atoms): 44 to 106 s each on 16 vCPUs (Intel Xeon).", "r²SCAN single point, 6 runs (78 to 81 atoms): 8 to 13 s each on 16 vCPUs (Intel Xeon).", "HSE06 single point, 6 runs (78 to 81 atoms): 23 to 31 s each on 16 vCPUs (Intel Xeon)."]}